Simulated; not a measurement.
{"formula": "Mn3Al2Si3", "space_group": "P-1", "property": "altermagnetism and spin splitting", "method": {"name": "r²SCAN", "program": "dft", "known_error": "Its classing of a given order agreed with a second analysis for all 137 antiferromagnets in our tests, so it is as sure as the calculated order and structure."}, "notes": ["The remaining notes are on the crystal's structure and ground state.", "r²SCAN can give a metal moments that are too large, or that the real one lacks, and can choose the wrong order."], "caution": "The crystal's structure or ground state is in some doubt; see the notes after the results.", "values": {"is_altermagnet": false, "largest_spin_moment_within_a_sphere_μB": 1.83}, "structure": {"cell": {"a": 4.698, "b": 6.312, "c": 7.54, "alpha": 99.7, "beta": 106.91, "gamma": 101.34}, "sites": [["Mn", "2i", 0.0201, 0.3006, 0.4077], ["Mn", "2i", 0.1263, 0.3269, 0.0625], ["Mn", "2i", 0.3867, 0.0451, 0.2292], ["Al", "2i", 0.0783, 0.6617, 0.275], ["Al", "2i", 0.4084, 0.6787, 0.0213], ["Si", "2i", 0.1658, 0.9882, 0.8817], ["Si", "2i", 0.2754, 0.046, 0.5278], ["Si", "2i", 0.4541, 0.5645, 0.6525]], "relaxed_in": "r²SCAN", "starting_structure": "a guess, made by putting other elements into another crystal's structure, and relaxing or resizing it with learned potentials"}, "ground_state": {"method": "r²SCAN", "program": "dft", "energy_above_hull_meV_per_atom": 78, "magnetic_order": "antiferromagnetic"}, "notes_on_the_results": {"notes": ["In the calculated order, spins are parallel out to 2.88 Å, and opposed in all of the Mn2–Mn3 pairs at 3.02 Å and in all of the Mn3–Mn3 pairs at 3.89 Å. An element's sites are numbered as they come in the structure. The real crystal's pattern can be another.", "It isn't an altermagnet, since a translation takes one spin's atoms to the other's, which makes the two spins' bands the same at every k-point. None of the orders that were searched is one.", "The remaining notes are on the crystal's structure and ground state.", "Against the structure on which the magnetic orders were first compared, the lowest one's relaxation strains the crystal by up to 3.7% and shifts atoms by up to 0.42 Å."]}}